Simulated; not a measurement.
{"material": "P-1 Te₃SeO₈(001) on C2/c Y₂SiO₅(20-1)", "family": "junctions of semiconductors and insulators", "design": {"substrate": "Y2SiO5", "film": "Te3SeO8", "fit": 1}, "method": "One abrupt interface between two stoichiometric slabs in vacuum, at 0 K, with the film strained to the substrate. Indices are on the axes of each space group's standard setting. Each crystal was relaxed beforehand in r²SCAN+rVV10 in VASP. The learned potential PET-MAD ranked its faces and endings, and with D3 chose the arrangement, and but for magnetic metals and some other magnets set the film's thinning and inner displacements and each slab's far face, which DFT holds as they are. r²SCAN+rVV10 in our DFT code (PAW, 480 eV, dipole correction) relaxed up to 6 Å on each side of the interface, and the same atoms of each slab alone, for up to three pairs of endings. The values are those of the pair with the highest work of separation less the cost of its two cuts, which is the potential's less what the bare slabs gain in DFT. Band edges are those of the unstrained bulk crystals in HSE06, plus any spin–orbit shift from r²SCAN in VASP, lined up by the atoms' potentials in each slab's middle, and followed to the interface along any field there.", "check_against_measurements": {"summary": "The valence offsets were compared with published measurements on 103 pairs, whatever face was measured, and the conduction offsets on 40, many of them derived from measured gaps. They were 0.91 and 0.93 eV off (root mean square). Half of the valence offsets were within 0.38 eV, but 19 missed by over 1 eV, and the worst by 3.9 eV. Sorted afterwards, those with a face that is said to be made neutral by a partly filled plane, or with a warning of a field, did no better than predicting no change, and those with a gap of over 6 eV were about 1.2 eV off. The work and the dipole are unchecked. About a fifth of the library was added after this comparison: most of its magnets, ordered alloys and semimetals, every crystal of over 24 atoms, and those with Pr, Nd or a noble gas.", "properties": {"valence offset": {"bar": "missed, with a mean error in a change of 0.92 eV, against a bar of 0.35 and 1.76 for predicting no change", "least_change_taken_as_resolved": "0.95 eV"}, "conduction offset": {"bar": "missed, with a mean error in a change of 0.70 eV, against a bar of 0.35 and 1.42 for predicting no change", "least_change_taken_as_resolved": "0.95 eV"}}}, "known_limit": "Our DFT code often warns that a k-mesh, which is shifted off Γ, lacks the crystal's symmetry. For 107 bulk crystals with that warning, the HSE06 gaps were within 0.1 eV of VASP's. Its effect on the slabs is untested.", "warnings": ["Only those faces of Y₂SiO₅ that have small cells were tried, so it may have one of lower energy.", "Nothing tests how far the two crystals would react in time, or whether this interface could be grown. Other faces, endings or oxygen contents can give very different values."], "substrate": {"formula": "Y2SiO5", "space_group": "C2/c", "lattice_lengths_A": [14.412, 6.704, 10.377], "face": "(20-1)", "cells_in_the_ending": 1, "outer_planes_before_relaxing": "O, YO at 1.0 Å, YSiO₂ at 1.5 Å, O at 1.6 Å", "on_the_relaxed_bare_face": "each element's outermost atom lies at a depth of 0.0 Å for O, 0.9 Å for Y and 1.1 Å for Si", "hse06_gap_eV": 6.56, "r2scan_rvv10_gap_without_spin_orbit_coupling_eV": 5.42, "spin_orbit_coupling_included": true, "bare_ionisation_energy_eV": 7.45, "bare_electron_affinity_eV": 0.89}, "film": {"formula": "Te3SeO8", "space_group": "P-1", "lattice_lengths_A": [4.82, 6.884, 11.48], "face": "(001)", "cells_in_the_ending": 1, "outer_planes_before_relaxing": "SeO, O at 0.8 Å, TeO₂ at 1.5 Å, TeO₂ at 2.8 Å", "on_the_relaxed_bare_face": "each element's outermost atom lies at a depth of 0.0 Å for O, 0.2 Å for Se and 1.4 Å for Te", "note": "The lattice lengths are the unstrained crystal's, and the bare levels the strained film's.", "hse06_gap_eV": 3.92, "r2scan_rvv10_gap_without_spin_orbit_coupling_eV": 3.23, "spin_orbit_coupling_included": true, "bare_ionisation_energy_eV": 6.85, "bare_electron_affinity_eV": 2.93}, "fit": "2 cells of Te₃SeO₈(001) on 1 of Y₂SiO₅(20-1), with [010] along [010], in 59.9 Å² and 192 atoms; the film is strained by −1.0% and −2.9% in the plane and +0.8% along its normal", "values": {"valence_offset_eV": 0.44, "conduction_offset_eV": -2.2, "work_of_separation_J_per_m2": 0.79, "shortest_distance_across_A": 2.16, "interface_dipole_eV": -0.16, "alignment": "straddling (type I), with the lower conduction edge in Te₃SeO₈ and the higher valence edge in Te₃SeO₈"}, "standard_errors": {}, "definitions": {"valence_offset_eV": "The film's valence edge less the substrate's.", "conduction_offset_eV": "The film's conduction edge less the substrate's.", "work_of_separation_J_per_m2": "The energy to part the interface into two relaxed slabs, with the film still strained.", "shortest_distance_across_A": "The shortest distance between an atom of the substrate and one of the film.", "interface_dipole_eV": "How far joining raises the film's levels against the substrate's, from where a common vacuum level puts them."}, "search": ["the learned potential PET-MAD, with D3's dispersion, relaxed 32 placings, and has a work of separation of 0.86 J/m² for this one", "Y₂SiO₅ ends, before relaxing and in one cell of its face, in O, YO at 1.0 Å, YSiO₂ at 1.5 Å, O at 1.6 Å", "Te₃SeO₈ ends, before relaxing and in one cell of its face, in SeO, O at 0.8 Å, TeO₂ at 1.5 Å, TeO₂ at 2.8 Å"], "other_endings": [], "bonding": "shortest distance across 2.16 Å (Te–O, the film's atom first); contacts within 1.17 times their covalent radii and 0.7 Å of both atoms' shortest: Te–O 1.7 per nm² at 2.16 Å, O–Y 6.7 per nm² at 2.37–2.66 Å, Se–Y 1.7 per nm² at 3.59 Å", "structure": {"cell_A": [[6.704, 0.0, 0.0], [-3.352, 8.938, 0.0], [0.0, 0.0, 56.0]], "symbols": "O O Y O Si Y O O O O Y Si O Y O O O O Y O Si Y O O O O Y Si O Y O O O O Y O Si Y O O O O Y Si O Y O O O O Y O Si Y O O O O Y Si O Y O O O O Y O Si Y O O O O Y Si O Y O O O O Y O Si Y O O O O Y Si O Y O O O Se O Te O O Te O O Te O O O O Te O O Te O O Te O Se O O Se O Te O O Te O O Te O O O O Te O O Te O O Te O Se O O Se O Te O O Te O O Te O O O O Te O O Te O O Te O Se O O Se O Te O O Te O O Te O O O O Te O O Te O O Te O Se O", "substrate_atoms": 96, "positions_from_the_learned_potential_A": [[3.13, 0.92, 6.74], [0.35, 5.81, 7.29], [-1.75, 5.24, 7.67], [-1.77, 7.51, 7.69], [2.76, 1.95, 7.89], [0.36, 7.99, 7.86], [2.53, 8.72, 8.11], [3.58, 3.39, 7.77], [3.18, 6.13, 8.71], [3.43, 1.19, 9.22], [5.62, 1.94, 8.76], [3.66, 7.71, 8.68], [1.22, 2.35, 8.36], [1.45, 4.76, 8.84], [-0.76, 4.15, 9.22], [0.81, 6.86, 9.84], [-2.51, 8.21, 10.13], [-0.61, 1.83, 10.79], [1.71, 1.26, 10.93], [1.45, 3.86, 11.11], [0.59, 7.22, 11.39], [-0.81, 4.04, 11.46], [3.84, 4.97, 11.56], [-0.07, 8.68, 11.67], [3.36, 2.42, 12.02], [-0.44, 6.15, 12.05], [-2.5, 7.12, 12.14], [2.74, 3.92, 12.15], [1.94, 7.29, 12.35], [5.06, 0.92, 12.54], [0.65, 0.38, 12.75], [-0.98, 2.97, 13.41], [2.37, 4.36, 13.66], [4.0, 6.96, 14.32], [1.71, 6.41, 14.53], [5.29, 0.04, 14.72], [-0.61, 3.41, 14.92], [0.85, 0.22, 14.93], [2.91, 1.18, 15.02], [0.01, 4.91, 15.05], [-0.01, 7.56, 15.56], [0.44, 2.36, 15.59], [2.5, 3.32, 15.67], [3.96, 0.13, 15.69], [4.77, 3.5, 15.88], [-1.71, 6.06, 16.08], [2.7, 5.52, 16.28], [-2.37, 8.11, 16.95], [4.33, 0.57, 17.2], [2.7, 3.16, 17.86], [4.99, 2.62, 18.07], [-1.94, 5.18, 18.26], [-2.74, 8.55, 18.46], [2.5, 5.36, 18.47], [0.44, 6.33, 18.56], [-0.01, 1.12, 18.59], [0.01, 3.77, 19.1], [2.91, 7.5, 19.13], [0.85, 8.47, 19.21], [-0.61, 5.27, 19.23], [-1.41, 8.64, 19.42], [1.71, 2.27, 19.62], [4.0, 1.73, 19.82], [2.37, 4.32, 20.49], [-0.98, 5.71, 20.74], [0.65, 8.31, 21.4], [-1.64, 7.76, 21.61], [1.94, 1.39, 21.8], [2.75, 4.75, 22.0], [4.23, 1.54, 22.01], [-0.41, 2.56, 22.0], [3.37, 6.25, 22.12], [6.61, 0.02, 22.46], [3.83, 3.69, 22.6], [-0.83, 4.65, 22.7], [0.58, 1.48, 22.71], [1.45, 4.84, 23.02], [1.69, 7.42, 23.2], [-0.62, 6.85, 23.36], [4.25, 0.46, 24.01], [0.8, 1.85, 24.26], [-0.77, 4.53, 24.89], [1.48, 3.9, 25.21], [1.22, 6.49, 25.68], [3.73, 0.95, 25.45], [-1.04, 6.68, 25.45], [3.47, 7.63, 25.05], [3.2, 2.49, 25.44], [3.4, 5.17, 26.06], [-0.78, 8.88, 26.01], [0.44, 0.78, 26.25], [2.76, 6.67, 26.18], [4.99, 1.1, 26.47], [4.91, 3.5, 26.56], [0.34, 2.95, 26.78], [3.26, 7.37, 27.57], [0.91, 6.16, 49.26], [-0.63, 6.84, 48.99], [-1.51, 5.48, 48.41], [2.49, 5.56, 47.86], [2.97, 7.41, 47.83], [-0.41, 7.77, 47.59], [-2.94, 8.77, 46.57], [1.21, 5.7, 46.42], [3.66, 4.98, 46.3], [0.54, 7.08, 45.14], [-1.0, 5.93, 45.08], [3.14, 7.6, 45.0], [1.44, 6.22, 43.67], [-1.13, 7.92, 43.65], [4.04, 6.72, 43.55], [0.93, 8.83, 42.42], [3.4, 8.16, 42.34], [0.83, 5.0, 42.15], [-1.69, 6.12, 41.18], [1.64, 6.42, 40.92], [2.13, 8.27, 40.9], [-0.57, 8.3, 40.28], [-1.48, 6.96, 39.72], [3.7, 7.73, 39.46], [4.9, 0.21, 37.98], [1.7, 5.43, 37.71], [-0.9, 8.56, 37.15], [3.12, 8.59, 36.55], [-1.41, 5.96, 36.53], [1.9, 6.28, 36.25], [-0.61, 7.39, 35.3], [1.85, 8.69, 35.11], [-2.38, 8.02, 35.03], [2.89, 5.66, 33.9], [3.02, 0.0, 33.8], [-1.22, 6.15, 33.78], [5.41, 0.32, 32.39], [1.24, 6.46, 32.35], [-0.33, 5.33, 32.28], [3.15, 7.42, 30.81], [-1.11, 6.61, 31.06], [1.37, 8.13, 30.86], [2.91, 0.88, 30.38], [3.68, 5.11, 29.47], [-2.3, 6.86, 29.41], [0.79, 7.04, 28.93], [0.74, 5.45, 28.36], [-0.89, 5.51, 27.7], [2.58, 1.69, 49.26], [1.05, 2.37, 48.99], [0.17, 1.01, 48.41], [4.17, 1.09, 47.86], [4.65, 2.94, 47.83], [1.26, 3.3, 47.59], [-1.27, 4.3, 46.57], [2.89, 1.24, 46.42], [5.34, 0.51, 46.3], [2.22, 2.61, 45.14], [0.68, 1.46, 45.08], [4.81, 3.13, 45.0], [3.11, 1.75, 43.67], [0.55, 3.45, 43.65], [5.71, 2.25, 43.55], [2.6, 4.36, 42.42], [5.08, 3.69, 42.34], [2.51, 0.53, 42.15], [-0.01, 1.66, 41.18], [3.32, 1.95, 40.92], [3.8, 3.8, 40.9], [1.11, 3.83, 40.28], [0.19, 2.49, 39.72], [5.38, 3.26, 39.46], [3.22, 4.68, 37.98], [3.37, 0.96, 37.71], [0.78, 4.09, 37.15], [4.8, 4.12, 36.55], [0.26, 1.49, 36.53], [3.57, 1.81, 36.25], [1.07, 2.92, 35.3], [3.53, 4.22, 35.11], [-0.7, 3.55, 35.03], [4.57, 1.19, 33.9], [1.34, 4.47, 33.8], [0.45, 1.68, 33.78], [3.73, 4.81, 32.35], [2.87, 2.19, 32.58], [1.46, 0.89, 32.35], [4.97, 3.06, 30.96], [0.67, 2.26, 31.12], [3.18, 3.66, 30.82], [0.52, 4.55, 29.8], [5.51, 0.57, 29.61], [-0.44, 2.32, 29.58], [3.43, 2.66, 28.58], [2.94, 1.02, 28.67], [1.23, 1.05, 28.47]], "relaxed_positions_A": [[3.13, 0.92, 6.74], [0.35, 5.81, 7.29], [-1.75, 5.24, 7.67], [-1.77, 7.51, 7.69], [2.76, 1.95, 7.89], [0.36, 7.99, 7.86], [2.53, 8.72, 8.11], [3.58, 3.39, 7.77], [3.18, 6.13, 8.71], [3.43, 1.19, 9.22], [5.62, 1.94, 8.76], [3.66, 7.71, 8.68], [1.22, 2.35, 8.36], [1.45, 4.76, 8.84], [-0.76, 4.15, 9.22], [0.81, 6.86, 9.84], [-2.51, 8.21, 10.13], [-0.61, 1.83, 10.79], [1.71, 1.26, 10.93], [1.45, 3.86, 11.11], [0.59, 7.22, 11.39], [-0.81, 4.04, 11.46], [3.84, 4.97, 11.56], [-0.07, 8.68, 11.67], [3.36, 2.42, 12.02], [-0.44, 6.15, 12.05], [-2.5, 7.12, 12.14], [2.74, 3.92, 12.15], [1.94, 7.29, 12.35], [5.06, 0.92, 12.54], [0.65, 0.38, 12.75], [-0.98, 2.97, 13.41], [2.37, 4.36, 13.66], [4.0, 6.96, 14.32], [1.71, 6.41, 14.53], [5.29, 0.04, 14.72], [-0.61, 3.41, 14.92], [0.85, 0.22, 14.93], [2.91, 1.18, 15.02], [0.01, 4.91, 15.05], [-0.01, 7.56, 15.56], [0.44, 2.36, 15.59], [2.5, 3.32, 15.67], [3.96, 0.13, 15.69], [4.77, 3.5, 15.88], [-1.71, 6.06, 16.08], [2.7, 5.52, 16.28], [-2.37, 8.11, 16.95], [4.33, 0.57, 17.2], [2.7, 3.16, 17.86], [4.99, 2.62, 18.07], [-1.94, 5.18, 18.26], [-2.74, 8.55, 18.46], [2.5, 5.36, 18.47], [0.44, 6.33, 18.56], [-0.01, 1.12, 18.59], [0.01, 3.77, 19.1], [2.91, 7.5, 19.13], [0.85, 8.47, 19.21], [-0.61, 5.27, 19.23], [-1.41, 8.64, 19.42], [1.71, 2.27, 19.62], [4.0, 1.73, 19.82], [2.37, 4.32, 20.49], [-0.98, 5.71, 20.74], [0.65, 8.31, 21.4], [-1.64, 7.76, 21.61], [1.94, 1.39, 21.8], [2.75, 4.75, 22.0], [4.22, 1.54, 21.99], [-0.42, 2.56, 22.0], [3.37, 6.25, 22.13], [6.61, 0.01, 22.48], [3.82, 3.69, 22.61], [-0.84, 4.65, 22.69], [0.57, 1.48, 22.7], [1.44, 4.85, 23.01], [1.68, 7.42, 23.2], [-0.62, 6.86, 23.36], [4.25, 0.47, 24.01], [0.8, 1.87, 24.25], [-0.77, 4.52, 24.88], [1.49, 3.92, 25.19], [1.23, 6.47, 25.7], [3.74, 0.94, 25.46], [-1.05, 6.68, 25.45], [3.48, 7.65, 25.11], [3.18, 2.48, 25.49], [3.42, 5.17, 26.04], [-0.76, 8.87, 26.02], [0.47, 0.82, 26.22], [2.77, 6.66, 26.2], [5.02, 1.1, 26.47], [4.92, 3.5, 26.56], [0.36, 2.98, 26.78], [3.25, 7.29, 27.64], [0.89, 6.12, 49.26], [-0.64, 6.81, 48.99], [-1.53, 5.45, 48.42], [2.47, 5.53, 47.86], [2.95, 7.37, 47.83], [-0.43, 7.73, 47.59], [-2.96, 8.73, 46.57], [1.19, 5.67, 46.42], [3.64, 4.94, 46.3], [0.53, 7.05, 45.15], [-1.02, 5.9, 45.08], [3.12, 7.57, 45.0], [1.42, 6.19, 43.68], [-1.15, 7.88, 43.65], [4.02, 6.69, 43.55], [0.91, 8.8, 42.42], [3.38, 8.12, 42.34], [0.81, 4.96, 42.15], [-1.7, 6.09, 41.18], [1.62, 6.38, 40.92], [2.11, 8.23, 40.9], [-0.58, 8.27, 40.28], [-1.5, 6.93, 39.72], [3.68, 7.69, 39.46], [4.88, 0.18, 37.98], [1.68, 5.4, 37.71], [-0.91, 8.52, 37.15], [3.1, 8.55, 36.55], [-1.43, 5.93, 36.53], [1.88, 6.24, 36.25], [-0.63, 7.35, 35.3], [1.84, 8.66, 35.11], [-2.4, 7.99, 35.03], [2.87, 5.62, 33.9], [3.0, -0.03, 33.8], [-1.24, 6.12, 33.78], [5.39, 0.28, 32.4], [1.22, 6.44, 32.39], [-0.34, 5.32, 32.28], [3.13, 7.37, 30.8], [-1.12, 6.59, 31.09], [1.36, 8.1, 30.87], [2.89, 0.83, 30.37], [3.7, 5.08, 29.49], [-2.32, 6.84, 29.42], [0.77, 7.02, 28.94], [0.73, 5.43, 28.35], [-0.89, 5.5, 27.69], [2.56, 1.66, 49.26], [1.03, 2.34, 48.99], [0.15, 0.98, 48.42], [4.15, 1.06, 47.86], [4.63, 2.9, 47.83], [1.24, 3.27, 47.59], [-1.28, 4.26, 46.57], [2.87, 1.2, 46.42], [5.32, 0.47, 46.3], [2.2, 2.58, 45.15], [0.66, 1.43, 45.08], [4.8, 3.1, 45.0], [3.1, 1.72, 43.68], [0.53, 3.41, 43.65], [5.69, 2.22, 43.55], [2.59, 4.33, 42.42], [5.06, 3.65, 42.34], [2.49, 0.49, 42.15], [-0.03, 1.62, 41.18], [3.3, 1.91, 40.92], [3.78, 3.76, 40.9], [1.09, 3.8, 40.28], [0.17, 2.46, 39.72], [5.36, 3.22, 39.46], [3.2, 4.64, 37.98], [3.36, 0.93, 37.71], [0.76, 4.05, 37.15], [4.78, 4.08, 36.55], [0.24, 1.46, 36.53], [3.56, 1.77, 36.25], [1.05, 2.88, 35.3], [3.51, 4.19, 35.11], [-0.72, 3.52, 35.03], [4.55, 1.15, 33.9], [1.33, 4.44, 33.8], [0.44, 1.65, 33.78], [3.69, 4.79, 32.35], [2.85, 2.15, 32.6], [1.45, 0.88, 32.35], [4.94, 3.01, 30.97], [0.65, 2.23, 31.13], [3.18, 3.64, 30.82], [0.52, 4.52, 29.78], [5.5, 0.55, 29.64], [-0.46, 2.3, 29.6], [3.44, 2.64, 28.59], [2.92, 1.0, 28.68], [1.21, 1.06, 28.46]], "largest_force_eV_per_A": 0.056}, "run_times": ["structure search with the learned potential PET-MAD and D3 (192 atoms): 936 s on 16 vCPUs (AMD EPYC).", "r²SCAN+rVV10 potentials and edges of a bulk crystal in our DFT code, 2 runs (24 to 32 atoms): 10 to 22 s each on 16 vCPUs (AMD EPYC, Intel Xeon).", "HSE06 band edges of a bulk crystal in our DFT code (32 atoms): 7 s on 60 vCPUs (AMD EPYC).", "HSE06 band edges of a bulk crystal in our DFT code (24 atoms): 25 s on 16 vCPUs (AMD EPYC).", "r²SCAN+rVV10 relaxation of a slab in our DFT code, 3 runs (96 to 192 atoms): 158 to 798 s each on 16 vCPUs (Intel Xeon).", "r²SCAN+rVV10 single point of a slab in our DFT code, 3 runs (96 to 192 atoms): 103 to 295 s each on 16 vCPUs (Intel Xeon)."]}